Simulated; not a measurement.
{"formula": "Gd3Lu5O12", "space_group": "P1", "property": "refractive index and optical absorption", "method": {"name": "r²SCAN by independent particles, moved to HSE06's gap, without excitons, local fields, phonons or spin–orbit coupling", "program": "dft", "known_error": "We have no test on magnets, and in our tests on 54 other crystals with direct gaps over 1.2 eV, it missed the refractive index measured below the gap by 3% on average."}, "notes": ["In a magnet one shift for all transitions is crude, and those within an ion's own shell, which colour many such crystals, are missing. r²SCAN misplaces the f levels of Gd, so the transitions from or to them are unreliable.", "r²SCAN puts lutetium's filled 4f level too high, so it may form the valence top here or mix into it, where a real crystal's doesn't.", "The remaining notes are on the crystal's structure and ground state.", "The gap in r²SCAN is typically 20 to 30% too narrow, by our tests.", "r²SCAN can choose the wrong magnetic order, or give one to a crystal that really has none."], "caution": "The crystal's structure or ground state is in some doubt; see the notes after the results.", "structure": {"cell": {"a": 9.098, "b": 9.115, "c": 9.116, "alpha": 109.52, "beta": 109.33, "gamma": 109.41}, "sites": [["Gd", "1a", 0, 0, 0], ["Gd", "1a", 0.0313, 0.7494, 0.2179], ["Gd", "1a", 0.2206, 0.9673, 0.6893], ["Gd", "1a", 0.2862, 0.4665, 0.2518], ["Gd", "1a", 0.5037, 0.9358, 0.4342], ["Gd", "1a", 0.7815, 0.4645, 0.7474], ["Lu", "1a", 0.0011, 0.4966, 0.5013], ["Lu", "1a", 0.2484, 0.2198, 0.4715], ["Lu", "1a", 0.2532, 0.7133, 0.9652], ["Lu", "1a", 0.4674, 0.6823, 0.7198], ["Lu", "1a", 0.5001, 0.4344, 0.9355], ["Lu", "1a", 0.5384, 0.2518, 0.2183], ["Lu", "1a", 0.716, 0.9679, 0.1826], ["Lu", "1a", 0.7508, 0.2173, 0.9698], ["Lu", "1a", 0.752, 0.7155, 0.4651], ["Lu", "1a", 0.9672, 0.1825, 0.7156], ["O", "1a", 0.0183, 0.2596, 0.995], ["O", "1a", 0.0181, 0.748, 0.9544], ["O", "1a", 0.0257, 0.4424, 0.7257], ["O", "1a", 0.2074, 0.4446, 0.4617], ["O", "1a", 0.2205, 0.2338, 0.7126], ["O", "1a", 0.2423, 0.6753, 0.1914], ["O", "1a", 0.2627, 0.7529, 0.7403], ["O", "1a", 0.2912, 0.2068, 0.237], ["O", "1a", 0.2944, 0.9968, 0.4805], ["O", "1a", 0.479, 0.9873, 0.1967], ["O", "1a", 0.4859, 0.1791, 0.9426], ["O", "1a", 0.4931, 0.6846, 0.9814], ["O", "1a", 0.5153, 0.4553, 0.696], ["O", "1a", 0.5196, 0.4908, 0.1973], ["O", "1a", 0.5303, 0.7273, 0.5177], ["O", "1a", 0.7104, 0.9461, 0.9248], ["O", "1a", 0.7131, 0.1831, 0.7032], ["O", "1a", 0.7398, 0.4769, 0.4938], ["O", "1a", 0.7667, 0.9564, 0.4331], ["O", "1a", 0.776, 0.4831, 0.0091], ["O", "1a", 0.7975, 0.2502, 0.2403], ["O", "1a", 0.9786, 0.6995, 0.4275], ["O", "1a", 0.979, 0.9849, 0.2443], ["O", "1a", 0.9814, 0.9431, 0.7308]], "relaxed_in": "r²SCAN", "starting_structure": "a guess, made by putting other elements into another crystal's structure, and relaxing or resizing it with learned potentials"}, "values": {"refractive_index_at_long_wavelengths": 1.94, "electronic_permittivity": 3.77, "refractive_index_at_589_nm": 1.97, "birefringence_at_long_wavelengths": 0.002, "birefringence_at_589_nm": 0.002, "abbe_number": 45, "onset_of_direct_absorption_at_1_per_μm_eV": 5.22, "onset_above_band_gap_eV": 0.08, "onset_of_direct_absorption_at_10_per_μm_eV": 6.21, "direct_absorption_at_589_nm_per_μm": 0, "efficiency_of_an_ideal_solar_cell_0.5_μm_thick_by_direct_absorption_percent": 0.0}, "ground_state": {"method": "r²SCAN", "program": "dft", "energy_above_hull_meV_per_atom": 9, "magnetic_order": "ferrimagnetic", "kind_of_order_is_decided_in_this_method": false}, "notes_on_the_results": {"notes": ["Every transition is moved up by 1.25 eV, which makes the least direct gap 5.14 eV, as in HSE06. That is also its band gap.", "The transition across r²SCAN's least direct gap, at Γ, is weak: its Kane energy 2|p|²/m is 0.66 eV, as a mean over polarisations. The first transition at that point whose mean Kane energy is 1 eV or more lies 0.07 eV higher.", "The polarisations' onsets lie close together: their spread, from where one reaches 1 per μm to where all do, is 0.04 eV.", "Up to 12 eV, the mean ε₂, smoothed, has peaks of 4.7 at 9.4 eV and 4.6 at 11.5 eV.", "The onsets share the error of HSE06's gap. In our tests on crystals other than halides to which it gave 4 to 6 eV, HSE06 missed 14 measured band gaps by 0.4 eV on average, nearly always too narrow, and 28 edges of absorption by as much, either way.", "The remaining notes are on the crystal's structure and ground state.", "The magnetic order is undecided, since the lowest states are too close to rank with confidence.", "The gap depends on the order: in r²SCAN and on the same k-points, another state, with opposed spins and no net moment, has a gap that is 0.05 eV wider."]}, "run_times": {"this_property": ["HSE06 single point (40 atoms, 2×2×2 k-mesh, spin-polarised): 64 s on 32 vCPUs (AMD EPYC).", "r²SCAN single point with independent-particle optics, 2 runs (40 atoms, 4×4×4 k-mesh, spin-polarised): 12 min (1 k-point for the optics, 192 empty bands) and 84 min (245 empty bands) on 16 vCPUs (AMD EPYC).", "Together these used 26 vCPU-hours."]}}